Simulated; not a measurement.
{"formula": "Ba4CeRh3O12", "space_group": "C2/m", "property": "magnetic ground state among collinear orders", "method": {"name": "r²SCAN", "program": "dft", "known_error": "On oxides and halides that come out as metals without a U in our tests, it told rightly whether a magnet has a net moment or is an antiferromagnet in 25 of 44, and gave moments to 32 of 38 that have no magnetic order. Its competing phases and elements may have used any of our builds. Put on one zero, their energies agreed within 0.13 meV per atom in nine of ten, but about one magnetic run in fifty ended in another state."}, "notes": ["The moments are spins alone, and a site's is that within a sphere whose radius is about 0.4 of its atom's shortest bond.", "A label such as Rh1 counts that element's sites, in the structure's order.", "r²SCAN leaves the 4f electron of trivalent Ce at the Fermi level, which can make an insulator a metal. A partly filled 4f shell has several states in r²SCAN, and a calculation can end in one that is up to 0.1 eV per atom above the lowest.", "Without a U, r²SCAN can turn an insulating oxide or halide with moments into a metal.", "r²SCAN can give a metal moments that are too large, or that the real one lacks, and can choose the wrong order."], "caution": "Some of these results are doubtful; see the notes after them.", "structure": {"cell": {"a": 10.189, "b": 5.887, "c": 10.328, "beta": 109.79}, "sites": [["Ba", "4i", 0.1307, 0, 0.3922], ["Ba", "4i", 0.2817, 0, 0.8502], ["Ce", "2a", 0, 0, 0], ["Rh", "2d", 0, 0.5, 0.5], ["Rh", "4i", 0.4183, 0, 0.2462], ["O", "4i", 0.223, 0, 0.1253], ["O", "4i", 0.3822, 0, 0.6208], ["O", "8j", 0.0376, 0.2625, 0.8655], ["O", "8j", 0.1196, 0.2649, 0.6263]], "relaxed_in": "r²SCAN", "starting_structure": "a guess, made by putting other elements into another crystal's structure, and relaxing or resizing it with learned potentials"}, "values": {"magnetic_order": "ferromagnetic", "kind_of_order_is_decided_in_this_method": false, "net_moment_μB_per_formula_unit": 0.97, "magnetisation_T": 0.039, "site_moments_μB": {"Rh1": 0.1, "Rh2": 0.17, "O1": 0.03, "O2": 0.04, "O4": 0.04}, "spin_polarisation_at_fermi_level_percent": -65, "list_of_orders": [{"order": "parallel spins", "energy_meV_per_magnetic_atom": 0}, {"order": "spins opposed in all of the Rh2–Rh2 pairs at 4.93 Å and 1/3 at 5.88 Å", "energy_meV_per_magnetic_atom": 1.8}, {"order": "spins opposed in all of the Rh2–Rh2 pairs at 4.93 Å and 5/9 at 5.88 Å", "energy_meV_per_magnetic_atom": 2.5}, {"order": "no moments", "energy_meV_per_magnetic_atom": 3.0}]}, "ground_state": {"method": "r²SCAN", "program": "dft", "energy_above_hull_meV_per_atom": 0}, "notes_on_the_results": {"notes": ["By their coarse meshes of k-points, the list's energies can be several meV off.", "The polarisation is averaged over about 0.1 eV, and is negative since it favours the minority spin.", "The magnetic order is undecided, since the lowest states are too close to rank with confidence. One of them has opposed spins and no net moment, and the values are for another.", "This is the lowest state found from ten collinear starts. The list's distances and energies, per Rh, are from rougher runs with fewer k-points, on the structure relaxed from parallel spins. With the two compared states relaxed and with the full k-points, the best other state lies 2.7 meV per Rh higher.", "The ground state's Fermi level lies about 0.6 eV below a gap of about 1.1 eV, with 3 holes between them for every 20 atoms. The majority spin has a gap of 0.36 eV, with the Fermi level within 0.05 eV of its lower edge."]}}